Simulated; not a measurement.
{"formula": "Y6RuS4", "space_group": "Cmcm", "property": "Bader charges", "method": {"name": "r²SCAN, with Bader's analysis of the density", "program": "our DFT code", "known_error": "In our tests on over 100 crystals, our DFT code's and VASP's mean charges of an element differed by 0.01 e in the median, and by about 0.3 e at most, in perchlorates, where our DFT code's match a calculation with all the electrons."}, "notes": ["Sites are numbered by element in the order of the structure's list, and are given only where an element's atoms differ by 0.05 e or more.", "A Bader charge is not an oxidation state: in a salt it's usually smaller, and in an alloy it also counts how the atoms share the space.", "Our own script averages the atoms' charges, and gives any maximum of the density on a bond between two like atoms of a non-metal or metalloid to those atoms.", "Electrons between the atoms, as in an electride, count as an atom's unless the density has a maximum there."], "values": {"mean_charges_e": {"Y": 1.59, "Ru": -2.98, "S": -1.65}, "charges_of_unlike_sites_e": {"Y1": 1.77, "Y2": 1.39, "Y3": 1.72, "Y4": 1.48}, "mean_basin_volumes_Å3": {"Y": 17.0, "Ru": 40.2, "S": 26.9}}, "structure": {"cell": {"a": 3.846, "b": 12.871, "c": 20.173}, "sites": [["Y", "4a", 0, 0, 0], ["Y", "4c", 0, 0.1754, 0.25], ["Y", "8f", 0, 0.2714, 0.591], ["Y", "8f", 0, 0.439, 0.1672], ["Ru", "4c", 0, 0.8278, 0.25], ["S", "8f", 0, 0.0853, 0.1232], ["S", "8f", 0, 0.3593, 0.0376]], "relaxed_in": "r²SCAN", "starting_structure": "a guess, made by putting other elements into another crystal's structure, and relaxing or resizing it with learned potentials"}, "ground_state": {"method": "r²SCAN", "program": "our DFT code", "energy_above_hull_meV_per_atom": 0, "magnetic_order": "none"}, "run_times": {"this_property": ["Our DFT code, r²SCAN single point with Bader charges (22 atoms, 216 k-points): 33 s on 16 vCPUs (AMD EPYC)."]}}